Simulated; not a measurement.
{"reaction": "GeH4 + Si2H6 → GeH3SiH3 + SiH4", "what": "Silylation in the gas: H on Ge changes places with SiH3 on the Si of Si2H6.", "about": "One reaction of two uncharged molecules in the gas. The first is a precursor for atomic layer or chemical vapour deposition, a fragment of one or the product of its earlier exchanges, and the other a co-reactant, etchant, by-product or radical that it may meet. Such reactions run where doses overlap, and are only analogues of those on a surface. The reaction was listed by rule, so the same pair may react faster in another way, and its molecules may never have been made. Each is taken as a monomer, though some, such as BH3 and many of Al's, dimerise. Formulas show which atoms are joined, and no multiple bonds.", "method": {"program": "PySCF 2.15.1, in Gaussian basis sets with density fitting. Elements beyond Kr have scalar-relativistic core potentials, and lighter ones no relativity.", "search": "The learned potential OrbMol-v2 searched each molecule's shapes, conformers and spins. It sought the path from random guesses with the bonds half made, and by drawing the free molecules together, and followed each saddle down on both sides. Isomers of one complex are taken to interconvert freely.", "structures": "The lowest few forms of each molecule and the lowest path's saddles were relaxed in ωB97X-D3(BJ), in def2-TZVP with def2-SVP on C and H. So were that path's intermediates, and the reactants' complex and the deepest one where the potential binds them by over 34 kJ/mol, in one whole spin. That functional also gave the harmonic vibrations (by finite differences), the dipoles, the Mayer bond orders and the Hirshfeld charges, whose free atoms are spherical, spin-restricted Hartree–Fock ones.", "energies": "Single points on those structures in def2-TZVPD, with no counterpoise correction. ωB97M-V is the main method, and each molecule has the spin that is lowest in it. Open shells are unrestricted, and so is a singlet saddle, pair's complex or molecule with a partly filled d shell, where ωB97X-D3(BJ) finds that lower. Those states were tested for stability only in that functional, from which the others start. The d⁰ molecules of Cr, Ru and Os were tested too, unless a doubt says otherwise, but are taken as open shells only where all four functionals prefer that by 8 kJ/mol or more, since exact exchange favours it. Other singlet molecules are restricted and untested. r²SCAN has no exact exchange, and usually puts barriers too low. Spin–orbit coupling is left out, but for the levels of free O, OH and halogen atoms, which are from separate first-order PBE0 runs in our DFT code.", "CCSD(T)": "On restricted Hartree–Fock orbitals with a frozen core, in def2-TZVPP, plus MP2's change on going to def2-QZVPP. It isn't extrapolated to a complete basis. Transition metals' outer s and p shells, and the d shells of Ga to Br and In to I, are correlated in these valence bases with no counterpoise correction, which overbinds their saddles and complexes (by up to 26 kJ/mol, or 39%, in a few tests in MP2).", "thermal_terms": "Ideal gases at 1 bar, of rigid rotors with unscaled harmonic vibrations, each in one conformer. The entropy of modes under about 100 cm⁻¹ is damped by Grimme's formula. All the methods share these terms.", "rates": "Transition-state theory from the free reactants over each saddle, with Eckart's tunnelling. That is in series with their meeting, as hard spheres 5 Å across, and with the products' parting, by detailed balance with such a meeting (or for a single product, with its falling apart at kT/h). They're forward rates, in the limit of high pressure, with any complex in a steady state. An error of 10 kJ/mol changes one eightfold at 300 °C. The shared entropies' error can be tenfold too, and isn't in the spread."}, "known_errors": ["Against measurements on small molecules, ωB97M-V missed three of our five marks. Its reaction enthalpies are off by 7 kJ/mol on average (8%) in 27 cases with no transition metal, which passed, and by 20 (24%) in 14 with one, which missed. Its 16 rates of abstraction are off threefold on average, which passed. Its 12 other rates are off twentyfold, and their changes between like cases by 106%, which missed. The worst are its only two of transition metals: Ti(NMe2)4 with NH3 is ten million times too slow, for no known reason, and Fe(CO)4 with H2, which changes spin, 20,000 times too fast. Its 20 activation energies are off by 7 kJ/mol (42%), which missed. In that order CCSD(T), which lacks that Ti case, is off by 6%, 16%, elevenfold, eightfold and 21%. Four more cases have no calculated rate. Nearly all the rates are of silanes and germanes, and none is of Mo, W, Ru, Rh or Ir, nor of an exchange between centres, a silylation, an addition to an oxo or a transfer of O.", "In 47 random cases with a rate, most of them small, a separate search from other random starts gave one over ten times higher in 1 (2%), by 300,000 times, and over ten times lower in 2.", "DFT refines only the potential's lowest saddle for a stage, unless that fails. "], "molecules": {"GeH4": {"spin": "singlet", "reacting_bonds": ["Ge–H 1.53 Å, order 0.96"], "charges_e": ["Ge +0.24"], "dipole_D": 0.0, "symmetry_number": 12}, "Si2H6": {"spin": "singlet", "reacting_bonds": ["Si–Si 2.33 Å, order 0.95"], "charges_e": ["Si +0.20"], "dipole_D": 0.0, "symmetry_number": 6}, "GeH3SiH3": {"spin": "singlet", "reacting_bonds": ["Ge–Si 2.36 Å, order 0.96"], "charges_e": ["Ge +0.17"], "dipole_D": 0.12, "symmetry_number": 3}, "SiH4": {"spin": "singlet", "reacting_bonds": ["Si–H 1.48 Å, order 0.96"], "charges_e": ["Si +0.29"], "dipole_D": 0.0, "symmetry_number": 12}}, "reaction_enthalpy_at_298_K_kJ_mol": {"ωB97M-V": -16.0, "PW6B95-D3(BJ)": -13.5, "PBE0-D3(BJ)": -11.4, "r²SCAN-D4": -12.8, "CCSD(T)": -15.3, "range": "4.6 kJ/mol, 33% of their mean size", "signs": "agree"}, "of_which_zero_point_kJ_mol": 0.6, "reaction_entropy_at_298_K_J_mol_K": 5.3, "ωB97M-V_reaction_free_energy_at_1_bar_kJ_mol": {"100 °C": -17.9, "200 °C": -18.4, "300 °C": -18.9, "400 °C": -19.4}, "paths": [{"whole_spin": "singlet", "tries": 192, "path": "The lowest found. A lower one may exist.", "stages": [{"saddle_between": "the reactants' complex and the products' complex, by descents in DFT", "imaginary_mode_cm-1": "695i", "enthalpy_over_the_free_reactants_at_298_K_kJ_mol": {"ωB97M-V": 293.5, "PW6B95-D3(BJ)": 280.6, "PBE0-D3(BJ)": 273.9, "r²SCAN-D4": 280.2, "CCSD(T)": 303.5, "range": "29.6 kJ/mol, 10% of their mean size", "signs": "agree"}, "of_which_zero_point_kJ_mol": 2.9, "entropy_at_298_K_J_mol_K": -127.2, "parting": ["Ge–H 1.71 Å, order 0.40", "Si–Si 2.62 Å, order 0.55"], "forming": ["Ge–Si 2.76 Å, order 0.40", "Si–H 1.62 Å, order 0.48"], "other_bonds_between_the_two": ["Ge–Si 2.71 Å, order 0.39"], "charge_on_the_first_reactants_atoms_e": 0.15, "structure_Å": "Ge 0.00 0.00 0.00; H 1.38 -0.55 0.41; H -1.01 -0.84 -0.78; H -0.70 0.35 1.36; H -0.17 1.68 -0.29; Si 1.59 -0.14 -2.25; H 1.41 -1.63 -2.14; H 2.95 0.16 -1.71; H 1.62 0.17 -3.71; Si 0.07 1.96 -1.87; H 1.42 2.48 -2.24; H -0.65 3.26 -1.56; H -0.89 1.31 -2.79"}]}], "rates": {"°C": [100, 200, 300, 400], "log10_rate_constant_cm3_per_molecule_and_s": {"ωB97M-V": [-54.0, -45.1, -39.3, -35.2], "PW6B95-D3(BJ)": [-52.2, -43.7, -38.2, -34.2], "PBE0-D3(BJ)": [-51.2, -43.0, -37.5, -33.7], "r²SCAN-D4": [-52.1, -43.7, -38.1, -34.2], "CCSD(T)": [-55.4, -46.2, -40.2, -36.0], "range": [4.2, 3.2, 2.7, 2.3]}, "ωB97M-V_log10_chance_per_collision": [-44.6, -35.8, -30.0, -25.9], "ωB97M-V_limited_at_300_°C_by": "a saddle", "ωB97M-V_tunnelling_factor_at_the_highest_saddle": [1.4, 1.2, 1.1, 1.1]}, "run_times": ["search over shapes, conformers and spins, with the learned potential OrbMol-v2, 4 runs (5 to 8 atoms): 10 to 16 s each on 4 vCPUs (Intel Xeon).", "ωB97X-D3(BJ) relaxations and vibrations, and single points in four functionals, in PySCF, 4 runs (5 to 8 atoms): 24 to 89 s each on 4 vCPUs (AMD EPYC).", "search for a reaction's path, with the learned potential OrbMol-v2, 2 runs (13 atoms): 162 to 480 s each on 16 vCPUs (AMD EPYC, Intel Xeon).", "ωB97X-D3(BJ) saddle search and vibrations, and single points in four functionals, in PySCF (13 atoms): 738 s on 8 vCPUs (AMD EPYC).", "CCSD(T) in a triple-zeta basis, and MP2 in that and a quadruple-zeta one, in PySCF (13 atoms): 412 s on 8 vCPUs (AMD EPYC).", "CCSD(T) in a triple-zeta basis, and MP2 in that and a quadruple-zeta one, in PySCF, 4 runs (5 to 8 atoms): 38 to 111 s each on 4 vCPUs (AMD EPYC)."]}